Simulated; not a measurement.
{"series": "Adsorption of the compounds SiX4 on β-Si₃N₄(0001) with 6.0 F and 6.0 NH per nm²", "what_changes": "the ligands", "about": "These values are gathered from the members' own records, and the series may have further members that aren't given here. A pair of members is compared in the methods that have both. The methods disagree on it if two put it in opposite orders, each by more than any stated margin, and it's otherwise too close to tell if one is within that margin. Signs are counted likewise. A percentage is null where the mean size is within the margin. Agreement between methods doesn't show that they're right.", "quantities": [{"quantity": "adsorption energy, in eV", "methods_and_checks": ["Plane-wave PAW DFT, with one adsorbate in a periodic slab's cell. A learned potential proposed the poses, r²SCAN+rVV10 relaxed the best, and the other functionals took its lowest structure, which they relaxed again on metals and left as it was elsewhere, so another form may be lower in them. Each value is for the lowest structure found in which the adsorbate stays whole, counted from the clean slab and the free adsorbate, and is negative for binding. A member that reacted in every start, or in effect in its lowest structure, is missing. Reactions weren't searched for and no barrier was calculated, so a member with no remark on a lower product may be only metastable too. Members can also differ in their cell, as each one's coverage shows, and unlike surfaces in their slab's thickness and in how fully they're ended."], "members": [{"member": "SiH4", "note": "0.7 per nm²; no bond to the surface; its class is unchecked against measurements", "r²SCAN+rVV10": -0.26, "rev-vdW-DF2": -0.23, "RPBE-D3": -0.25, "HSE06-D3": -0.31, "ωB97M-V": -0.29}, {"member": "SiF4", "note": "0.7 per nm²; no bond to the surface; its class is unchecked against measurements", "r²SCAN+rVV10": -0.36, "rev-vdW-DF2": -0.25, "RPBE-D3": -0.27, "HSE06-D3": -0.32, "ωB97M-V": -0.34}, {"member": "SiCl4", "note": "0.7 per nm²; no bond to the surface; its class is unchecked against measurements", "r²SCAN+rVV10": -0.39, "rev-vdW-DF2": -0.32, "RPBE-D3": -0.35, "HSE06-D3": -0.46, "ωB97M-V": -0.42}, {"member": "SiMe4", "note": "0.7 per nm²; no bond to the surface; its class is unchecked against measurements", "r²SCAN+rVV10": -0.37, "rev-vdW-DF2": -0.31, "RPBE-D3": -0.37, "HSE06-D3": -0.42, "ωB97M-V": -0.4}, {"member": "Si(OEt)4", "note": "0.7 per nm²; hydrogen-bonded; its class is unchecked against measurements", "r²SCAN+rVV10": -0.85, "rev-vdW-DF2": -0.71, "RPBE-D3": -0.73, "HSE06-D3": -0.86, "ωB97M-V": -0.91}], "agreement": {"margin": 0.05, "all methods": {"on_each_member's_sign": {"agree": 5, "disagree": 0}, "on_each_pair's_order": {"agree": 6, "disagree": 0, "too_close_to_tell": 4}}, "rev-vdW-DF2 against r²SCAN+rVV10": {"on_each_member's_sign": {"agree": 5, "disagree": 0}, "on_each_pair's_order": {"agree": 6, "disagree": 0, "too_close_to_tell": 4}, "mean_difference": 0.082, "mean_absolute_difference_as_percent_of_the_mean_size": 18.4, "mean_absolute_difference_in_changes_between_members_as_percent_of_their_mean_size": 22.3}, "RPBE-D3 against r²SCAN+rVV10": {"on_each_member's_sign": {"agree": 5, "disagree": 0}, "on_each_pair's_order": {"agree": 6, "disagree": 0, "too_close_to_tell": 4}, "mean_difference": 0.052, "mean_absolute_difference_as_percent_of_the_mean_size": 11.7, "mean_absolute_difference_in_changes_between_members_as_percent_of_their_mean_size": 26.4}, "HSE06-D3 against r²SCAN+rVV10": {"on_each_member's_sign": {"agree": 5, "disagree": 0}, "on_each_pair's_order": {"agree": 6, "disagree": 0, "too_close_to_tell": 4}, "mean_difference": -0.028, "mean_absolute_difference_as_percent_of_the_mean_size": 9.9, "mean_absolute_difference_in_changes_between_members_as_percent_of_their_mean_size": 21.5}, "ωB97M-V against r²SCAN+rVV10": {"on_each_member's_sign": {"agree": 5, "disagree": 0}, "on_each_pair's_order": {"agree": 6, "disagree": 0, "too_close_to_tell": 4}, "mean_difference": -0.026, "mean_absolute_difference_as_percent_of_the_mean_size": 7.6, "mean_absolute_difference_in_changes_between_members_as_percent_of_their_mean_size": 13.2}}}]}